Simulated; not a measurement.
{"property": "ideal shear strength", "host": "Ti", "host_structure": "hcp", "load": "shear on (0 0 0 1) along [2 -1 -1 0]", "series": ["Ideal strengths of hcp Ti", "The ideal strength of hcp crystals in shear on (0 0 0 1) along [2 -1 -1 0]"], "definition": "The crystal's (0 0 0 1) planes, whose normal is z, are sheared evenly towards [2 -1 -1 0], which is x, with its atoms and the other five stresses relaxed. The ideal strength is the first peak of the true stress against the engineering strain, along a path that keeps the cell's periodicity and the symmetry that the load leaves. It is an upper bound for a crystal with no defects, and real ones usually fail far below it.", "method": "r²SCAN, PBEsol and RPBE each relaxed the crystal and followed its own path, in VASP 6.6.1 (a patched build), in a cell of 2 atoms with 12,288 k-points and Methfessel–Paxton smearing of 0.16 eV. All values are from plane waves to 600 eV and the PAW dataset Ti_sv_GW. Stresses were corrected for the basis's Pulay stress. An optimiser of ours relaxed whatever the load's symmetry leaves free, until what was left should change the stress by about 1% or 0.02 GPa, though a point, even the peak, can be some 6% high where the crystal is about to give way. The highest point was then nudged, within that symmetry, and relaxed again more tightly. A fall of under 2% or 0.12 GPa isn't counted as a peak. The peak is the highest calculated point, so its strain can be off by half a step, and its stress can be about 2% low. The runs had no spin, and at the highest stress a start from parallel moments found no lower state. There is no spin–orbit coupling, zero-point motion or temperature.", "known_errors": "On the cases calculated so far, the main method missed its check against published measurements, most of them taken from abstracts or at second hand: a crystal's lowest limit in shear differed from the stress at an indenter's first pop-in by 38% (1.9 GPa) at the median of 22 crystals, and was the higher in 12, and the order was right in 83% of the pairs whose measurements differ by over 30%. In a sample of cases, a finer k-mesh with less smearing moved most peaks by under 1%, but several metals' by up to 7%. Where a curve pauses, the mesh can also decide whether that pause counts as the first peak, and so change the value severalfold. Single points in a second code, our DFT code, on the same structures gave most peak stresses within 2%, and all over 1 GPa within 6%. A metal's first slope is less certain than its peak. ", "doubts": ["Some of these results are doubtful; see the notes after them."], "peak_stress_GPa": {"r2SCAN": 6.21, "PBEsol": 5.11, "RPBE": 5.4}, "agreement": "The methods span 1.1 GPa, or 20% of their mean size.", "strain_at_the_peak_percent": {"r2SCAN": 17.5, "PBEsol": 17.5, "RPBE": 17.5}, "how_the_path_ends": {"r2SCAN, PBEsol and RPBE": "The stress passes through a smooth peak."}, "earlier_instability": "Whether a distortion that the path forbids sets in earlier wasn't tested.", "peak_stress_over_modulus_under_this_load_r2SCAN": 0.118, "unstrained_crystal": {"space_group": "P6_3/mmc (194)", "conventional_cell_to_which_the_indices_refer": {"r2SCAN": {"a_ang": 2.936, "c_ang": 4.638, "gamma": 120.0}, "PBEsol": {"a_ang": 2.902, "c_ang": 4.59, "gamma": 120.0}, "RPBE": {"a_ang": 2.966, "c_ang": 4.694, "gamma": 120.0}}, "modulus_under_this_load_from_the_elastic_constants_r2SCAN_GPa": 53, "the_same_from_a_parabola_through_the_path's_first_three_points_r2SCAN_GPa": 53, "structure_r2SCAN": {"cell_ang": [[2.936, 0.0, 0.0], [-1.468, 2.543, 0.0], [0.0, 0.0, 4.638]], "atoms_ang": ["Ti 0.000 1.695 1.159", "Ti 1.468 0.848 3.478"]}}, "path_r2SCAN": {"columns": ["strain_percent", "stress_GPa", "energy_meV_per_atom", "volume_change_percent", "strain_along_z_percent", "the_Ti–Ti_bond_that_stretches_most_ang"], "rows": ["0.0 | 0.0 | 0.0 | 0.0 | 0.0 | 2.872", "1.4 | 0.74 | 0.6 | 0.0 | 0.0 | 2.889", "3.5 | 1.82 | 3.5 | 0.0 | 0.0 | 2.915", "7.0 | 3.49 | 13.6 | -0.1 | 0.1 | 2.961", "10.5 | 4.82 | 29.3 | -0.1 | 0.2 | 3.01", "14.0 | 5.73 | 49.4 | -0.2 | 0.4 | 3.064", "17.5 | 6.21 | 72.1 | -0.3 | 0.4 | 3.122", "21.0 | 6.04 | 95.6 | -0.4 | 0.4 | 3.184"]}, "path_PBEsol_strain_percent_and_stress_GPa": "0.0 0.0; 1.4 0.59; 3.5 1.45; 7.0 2.78; 10.5 3.89; 14.0 4.72; 17.5 5.11; 19.2 5.06; 21.0 4.83", "path_RPBE_strain_percent_and_stress_GPa": "0.0 0.0; 1.4 0.63; 3.5 1.57; 7.0 3.01; 10.5 4.18; 14.0 5.0; 17.5 5.4; 19.2 5.37; 21.0 5.14", "at_the_highest_stress_r2SCAN": {"space_group": "C2/c (15)", "stresses_xx_yy_zz_yz_xz_xy_GPa_tension_positive": [-0.01, 0.0, 0.01, 0.0, 6.21, 0.0], "bonds_in_the_cell_with_their_lengths_unstrained_and_here_ang": ["2 Ti–Ti: 2.87 to 3.12", "2 Ti–Ti: 2.87 to 2.87", "2 Ti–Ti: 2.94 to 2.93", "4 Ti–Ti: 2.94 to 2.92", "2 Ti–Ti: 2.87 to 2.71"], "structure": {"cell_ang": [[2.926, 0.0, 0.0], [-1.463, 2.532, 0.0], [0.812, 0.0, 4.658]], "atoms_ang": ["Ti 0.203 1.721 1.164", "Ti 2.072 0.811 3.493"]}}, "notes_on_the_results": {"doubts": ["In r²SCAN this structure is unstable, or nearly so, even with no load: its lowest phonon is 0.85i THz at q = (0.667, -0.333, 0.5), and its stiffness's least eigenvalue 52 GPa. So the values are those of a crystal that may distort only as far as its cell and symmetry allow.", "Ti's strength depends on the smearing. In a test of one shear in PBEsol, raising that from 0.2 to 0.35 eV lowered the peak by 8%.", "Real hcp Ti is stable, but its calculated phonon at H is slightly imaginary. "]}, "run_times": ["r²SCAN relaxation of the crystal, in VASP (2 atoms): 612 s on 16 vCPUs (AMD EPYC).", "r²SCAN relaxations along the path, in VASP, 4 runs (2 atoms): 1,193 to 1,962 s each on 16 vCPUs (AMD EPYC, Intel Xeon).", "r²SCAN single point at the peak, and a trial of moments, in VASP (2 atoms): 1,883 s on 16 vCPUs (AMD EPYC).", "r²SCAN phonons and stiffness of the unstrained crystal, in VASP (36 atoms): 7,908 s on 32 vCPUs (AMD EPYC).", "PBEsol relaxation of the crystal, in VASP (2 atoms): 144 s on 16 vCPUs (AMD EPYC).", "PBEsol relaxations along the path, in VASP, 2 runs (2 atoms): 1,150 to 1,274 s each on 16 vCPUs (AMD EPYC, Intel Xeon).", "RPBE relaxation of the crystal, in VASP (2 atoms): 90 s on 16 vCPUs (AMD EPYC).", "RPBE relaxations along the path, in VASP, 2 runs (2 atoms): 1,289 to 1,664 s each on 16 vCPUs (AMD EPYC)."]}